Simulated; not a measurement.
{"series": "Selective deposition: MoCl₅ [molybdenum pentachloride] on a layer of ethanedithiol [1,2-ethanedithiol] on each surface", "what_changes": "the surface", "about": "These values are gathered from the members' own records, and the series may have further members that aren't given here. A pair of members is compared in the methods that have both. The methods disagree on it if two put it in opposite orders, each by more than any stated margin, and it's otherwise too close to tell if one is within that margin. Signs are counted likewise. A percentage is null where the mean size is within the margin. Agreement between methods doesn't show that they're right.", "quantities": [{"quantity": "the whole precursor's adsorption energy on the full layer, in eV", "methods_and_checks": ["Plane-wave PAW DFT on slabs in the DFT code. Learned potentials proposed the structures, r²SCAN+rVV10 converged them, and any other method is a single point on those. Energies have no zero-point terms. Each member has the fastest of its searched reactions, by transition-state theory at 250 °C and 10 Pa, so the sort can change along the series. A product can fall back until its by-product leaves, or until a further step uses it up, which is assumed to take a second. An H atom that splits off an arriving molecule on a metal is assumed not to return. The layer is one packing in a small periodic cell, on an ideal slab, and a missing molecule repeats in every cell. A real layer has a range of gaps, and boundaries and dirt, and can spread aside to make room. A co-reactant can also change it, as by hydrolysing a silane's remaining ligands. So these numbers don't say whether a real film grows. No barrier in a layer has been checked against a measurement. Forty cases on layers were searched again, from another seed and with twice the effort. In r²SCAN+rVV10, 76 bound states moved by 0.06 eV on average (5% of the binding), and three were lower by 0.2 to 0.9 eV. 126 reactions' tops moved by 0.15 eV (13% of their mean distance from the gas's level): 12 were lower by 0.2 to 1.3 eV, and 14 higher by 0.2 to 1.0. So the fastest rate at 250 °C moved over a hundredfold on 17 of 75 faces. Both searches share their potentials and their rules for sites, and can miss the same path. These are calculated steps on ideal slabs, and no forecast of whether or where a film grows, even where the methods agree. A rule that we built on such steps called 22 of 50 published cases of selective deposition rightly (44%), where always saying “no selectivity” gets 25."], "members": [{"member": "amorphous Al₂O₃ with 7.2 OH per nm²", "r²SCAN+rVV10": -1.34, "rev-vdW-DF2": -1.24, "optB88-vdW": -1.46, "HSE06-D3(BJ)": -1.49}, {"member": "amorphous Si₃N₄ with 4.3 NH₂ and 4.3 NH per nm²", "r²SCAN+rVV10": -1.07, "rev-vdW-DF2": -1.0, "optB88-vdW": -1.18, "HSE06-D3(BJ)": -1.2}, {"member": "bare Mo(110)", "note": "No sound bound state of the whole precursor was found, but a pose reacted as DFT relaxed it."}, {"member": "bare TiN(100)", "note": "It binds more strongly beyond a barrier to its entry. It's held by a transfer of charge, with no bond, and so this depends on its coverage.", "r²SCAN+rVV10": -1.98, "rev-vdW-DF2": -1.49, "optB88-vdW": -1.74}, {"member": "bare W(110)", "note": "It's held by a transfer of charge, with no bond, and so this depends on its coverage.", "r²SCAN+rVV10": -2.9, "rev-vdW-DF2": -2.42, "optB88-vdW": -2.71}], "agreement": {"margin": 0.1, "all methods": {"on_each_member's_sign": {"agree": 4, "disagree": 0}, "on_each_pair's_order": {"agree": 6, "disagree": 0}}, "rev-vdW-DF2 against r²SCAN+rVV10": {"on_each_member's_sign": {"agree": 4, "disagree": 0}, "on_each_pair's_order": {"agree": 6, "disagree": 0}, "mean_difference": 0.285, "mean_absolute_difference_as_percent_of_the_mean_size": 15.6, "mean_absolute_difference_in_changes_between_members_as_percent_of_their_mean_size": 26.8}, "optB88-vdW against r²SCAN+rVV10": {"on_each_member's_sign": {"agree": 4, "disagree": 0}, "on_each_pair's_order": {"agree": 6, "disagree": 0}, "mean_difference": 0.05, "mean_absolute_difference_as_percent_of_the_mean_size": 9.1, "mean_absolute_difference_in_changes_between_members_as_percent_of_their_mean_size": 22.5}, "HSE06-D3(BJ) against r²SCAN+rVV10": {"on_each_member's_sign": {"agree": 2, "disagree": 0}, "on_each_pair's_order": {"agree": 1, "disagree": 0}, "mean_difference": -0.14, "mean_absolute_difference_as_percent_of_the_mean_size": 11.6, "mean_absolute_difference_in_changes_between_members_as_percent_of_their_mean_size": 7.4}}}, {"quantity": "the energy of the fastest reaction's top on the full layer, from the reactants, in eV"}, {"quantity": "the energy of the fastest reaction's top on the layer with one molecule missing, from the reactants, in eV"}, {"quantity": "the whole precursor's adsorption energy on the layer with one molecule missing, in eV", "methods_and_checks": ["Plane-wave PAW DFT on slabs in the DFT code. Learned potentials proposed the structures, r²SCAN+rVV10 converged them, and any other method is a single point on those. Energies have no zero-point terms. Each member has the fastest of its searched reactions, by transition-state theory at 250 °C and 10 Pa, so the sort can change along the series. A product can fall back until its by-product leaves, or until a further step uses it up, which is assumed to take a second. An H atom that splits off an arriving molecule on a metal is assumed not to return. The layer is one packing in a small periodic cell, on an ideal slab, and a missing molecule repeats in every cell. A real layer has a range of gaps, and boundaries and dirt, and can spread aside to make room. A co-reactant can also change it, as by hydrolysing a silane's remaining ligands. So these numbers don't say whether a real film grows. No barrier in a layer has been checked against a measurement. Forty cases on layers were searched again, from another seed and with twice the effort. In r²SCAN+rVV10, 76 bound states moved by 0.06 eV on average (5% of the binding), and three were lower by 0.2 to 0.9 eV. 126 reactions' tops moved by 0.15 eV (13% of their mean distance from the gas's level): 12 were lower by 0.2 to 1.3 eV, and 14 higher by 0.2 to 1.0. So the fastest rate at 250 °C moved over a hundredfold on 17 of 75 faces. Both searches share their potentials and their rules for sites, and can miss the same path. These are calculated steps on ideal slabs, and no forecast of whether or where a film grows, even where the methods agree. A rule that we built on such steps called 22 of 50 published cases of selective deposition rightly (44%), where always saying “no selectivity” gets 25."], "members": [{"member": "amorphous Si₃N₄ with 4.3 NH₂ and 4.3 NH per nm²", "r²SCAN+rVV10": -1.33, "rev-vdW-DF2": -1.2, "optB88-vdW": -1.42, "HSE06-D3(BJ)": -1.43}, {"member": "bare Mo(110)", "r²SCAN+rVV10": -5.84, "rev-vdW-DF2": -5.27, "optB88-vdW": -5.12}, {"member": "bare TiN(100)", "r²SCAN+rVV10": -4.04, "rev-vdW-DF2": -3.18, "optB88-vdW": -3.51}, {"member": "bare W(110)", "r²SCAN+rVV10": -5.71, "rev-vdW-DF2": -5.22, "optB88-vdW": -5.19}], "agreement": {"margin": 0.1, "all methods": {"on_each_member's_sign": {"agree": 4, "disagree": 0}, "on_each_pair's_order": {"agree": 5, "disagree": 0, "too_close_to_tell": 1}}, "rev-vdW-DF2 against r²SCAN+rVV10": {"on_each_member's_sign": {"agree": 4, "disagree": 0}, "on_each_pair's_order": {"agree": 5, "disagree": 0, "too_close_to_tell": 1}, "mean_difference": 0.513, "mean_absolute_difference_as_percent_of_the_mean_size": 12.1, "mean_absolute_difference_in_changes_between_members_as_percent_of_their_mean_size": 14.9}, "optB88-vdW against r²SCAN+rVV10": {"on_each_member's_sign": {"agree": 4, "disagree": 0}, "on_each_pair's_order": {"agree": 5, "disagree": 0, "too_close_to_tell": 1}, "mean_difference": 0.42, "mean_absolute_difference_as_percent_of_the_mean_size": 11.0, "mean_absolute_difference_in_changes_between_members_as_percent_of_their_mean_size": 16.1}}}]}